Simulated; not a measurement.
{"property": "segregation of a dopant, solute or vacancy to a planar fault", "host": "Pt", "host_structure": "fcc", "fault": "coherent twin boundary on (1 1 1)", "guest": "interstitial He", "series": ["Interstitials at the coherent twin boundary on (1 1 1) in fcc Pt"], "definition": "A segregation energy is that of the cell with the guest at a site, less that with it at the reference, 8.0 Å from the fault's middle. A negative one means that the fault binds the guest.", "method": "r²SCAN, with plane waves and PAW, in a fixed periodic cell of 192 sites, in which the faults lie 18 Å apart and the guest 9.7 Å from its images. The learned potential PET-MAD, which knows no charge, relaxed 10 starts, in the empty spheres near the fault and far from it. r²SCAN relaxed every atom from 5 starts, among them the potential's lowest forms, keeping each start's symmetry. The plane waves faded out smoothly about a cutoff of 570 eV, with Gaussian smearing of 0.2 eV, and energies are taken to zero width. It was relaxed on 4×4×1 k-points, and its energy is on 7×7×2. The DFT code's search for lower electronic states ran on each final structure, on the coarser mesh, and included magnetic ones. PBEsol and RPBE repeated the main sites as single points on r²SCAN's structures, at 330 and 330 eV. The structures were scaled by 0.994 for PBEsol and 1.013 for RPBE, which brings the pure host to that functional's own volume. There is no spin–orbit coupling, and no vibration or temperature. Neighbours are listed out to 3.40 Å, or to 1.22 times the nearest one's distance if that is more.", "known_errors": "These segregation energies haven't been checked against measurements. Wider or longer cells, or denser k-meshes, moved the energies of ten substitutional solutes in nonmagnetic elemental metals by 0.005 eV (5%) on average, and at most by 0.02. Larger cells weren't tried in compounds. A search with three times the starts and no symmetry changed one of 13 cases drawn at random, none of them an interstitial, by over 0.01 eV. That was Ni in TiN, by 0.06, which can leave its site in several directions. A metal's expansion is an estimate, corrected by the finer mesh's stress and a guessed stiffness, and can differ by 0.05 Å from its relaxed structure's.", "segregation_energy_on_the_lowest_site_found_in_the_fault's_own_layers_eV": {"r2SCAN": -0.63, "PBEsol": -0.473, "RPBE": -0.525}, "agreement": "The methods agree on the sign. They span 0.157, or 29% of their mean size.", "sites": [{"height_ang": 0.0, "segregation_energy_eV": {"r2SCAN": -0.63, "PBEsol": -0.473, "RPBE": -0.525}, "r2SCAN": {"neighbours_ang": "3 Pt at 2.007, 6 Pt at 2.791, 3 Pt at 3.044", "bader_charge_e": -0.07, "segregation_on_the_coarser_mesh_eV": -0.659}}, {"height_ang": -0.76, "segregation_energy_eV": {"r2SCAN": -0.312}, "r2SCAN": {"neighbours_ang": "1 Pt at 1.933, 3 Pt at 2.179, 1 Pt at 2.949, 3 Pt at 3.144, 6 Pt at 3.156", "bader_charge_e": -0.07, "segregation_on_the_coarser_mesh_eV": -0.323}}, {"height_ang": -3.02, "segregation_energy_eV": {"r2SCAN": 0.013}, "r2SCAN": {"neighbours_ang": "3 Pt at 2.076, 3 Pt at 2.336, 1 Pt at 2.890, 3 Pt at 3.174", "bader_charge_e": -0.09, "segregation_on_the_coarser_mesh_eV": 0.029}}, {"height_ang": -7.97, "role": "the reference", "stands_at_eV": 0.0, "r2SCAN": {"neighbours_ang": "1 Pt at 1.825, 1 Pt at 1.830, 3 Pt at 2.473, 1 Pt at 2.477, 1 Pt at 3.051, 2 Pt at 3.059, 1 Pt at 3.067", "bader_charge_e": -0.06}}, {"height_ang": -7.98, "segregation_energy_eV": {"r2SCAN": 0.045}, "r2SCAN": {"neighbours_ang": "1 Pt at 2.031, 2 Pt at 2.107, 2 Pt at 2.278, 1 Pt at 2.371, 1 Pt at 2.911, 2 Pt at 3.156", "bader_charge_e": -0.09, "segregation_on_the_coarser_mesh_eV": 0.05}}], "relaxation_volume_at_the_reference_from_the_cell's_pressure_r2SCAN_ang3": 10.2, "clean_fault_r2SCAN": {"energy_mJ_per_m2": 163, "expansion_along_the_normal_ang": 0.04, "volume_for_each_site_ang3": 15.34}, "perfect_crystal_r2SCAN": {"space_group": "Fm-3m (225)", "unstrained_cell_to_which_the_indices_refer": {"a_ang": 3.942, "b_ang": 3.942, "c_ang": 3.942, "alpha": 90.0, "beta": 90.0, "gamma": 90.0}, "bulk_modulus_at_fixed_shape_and_sites_GPa": 271}, "structures_r2SCAN": {"about": "The atoms are those nearest the guest, in Å from it, with z along the fault's normal.", "cell_ang": [[8.361, -4.827, 0.0], [0.0, 9.655, 0.0], [0.0, 0.0, 36.49]], "at_a_height_of_0.0_ang": ["He 0.000 0.000 0.000", "Pt 1.737 -1.004 0.000", "Pt -1.738 -1.004 0.000", "Pt -0.001 2.007 0.000", "Pt 0.000 -1.589 -2.294", "Pt 0.000 -1.589 2.294", "Pt 1.376 0.795 -2.294", "Pt 1.376 0.794 2.294", "Pt -1.376 0.795 -2.294", "Pt -1.377 0.794 2.294", "Pt 2.636 1.522 0.000", "Pt 0.000 -3.044 0.000", "Pt -2.637 1.522 0.000", "Pt 2.825 -1.631 -2.356", "Pt 2.825 -1.632 2.356", "Pt 0.000 3.263 -2.356", "Pt 0.000 3.262 2.356", "Pt -2.825 -1.631 -2.356", "Pt -2.826 -1.632 2.356", "Pt -1.373 4.232 0.000", "Pt 2.979 -3.305 0.000", "Pt 0.000 0.000 -4.565", "Pt 0.000 0.000 4.565", "Pt 4.150 0.779 -2.319", "Pt 4.150 0.779 2.319", "Pt -2.750 3.204 -2.319", "Pt -2.750 3.204 2.319", "Pt -1.400 -3.984 -2.319", "Pt 1.400 -3.984 -2.319", "Pt 1.400 -3.984 2.319"], "at_the_reference": ["He 0.000 0.000 0.000", "Pt -0.004 1.058 1.487", "Pt -0.004 -1.055 -1.495", "Pt 1.393 -1.663 1.184", "Pt -1.399 -1.662 1.184", "Pt 1.392 1.656 -1.202", "Pt -1.398 1.656 -1.201", "Pt 2.717 0.805 1.132", "Pt -2.724 0.805 1.132", "Pt 2.719 -0.811 -1.149", "Pt -2.725 -0.811 -1.149", "Pt 1.425 3.291 1.120", "Pt -1.432 3.291 1.120", "Pt 1.408 -0.019 3.489", "Pt 1.424 -3.293 -1.139", "Pt -1.415 -0.019 3.489", "Pt -1.431 -3.294 -1.139", "Pt 1.407 0.013 -3.507", "Pt -1.414 0.013 -3.507", "Pt -0.003 -4.013 1.141", "Pt -0.003 4.009 -1.159", "Pt -0.004 -2.396 3.447", "Pt -0.003 2.392 -3.466", "Pt -0.004 2.538 3.559", "Pt -0.004 -2.536 -3.572", "Pt 4.152 -1.616 1.128", "Pt 4.150 1.611 -1.148", "Pt -4.158 -1.616 1.128", "Pt -4.157 1.611 -1.147", "Pt 2.757 2.417 3.414"]}, "run_times": ["r²SCAN relaxation of the perfect crystal, in the DFT code (1 atoms): 16 s on 8 vCPUs (AMD EPYC).", "r²SCAN relaxation of a fault, with single points of it and of the perfect crystal, in the DFT code, in which at least one calculation stopped for want of memory (16 atoms): 1,510 s on 16 vCPUs (Intel Xeon).", "a search of a guest's sites and forms on the learned potential PET-MAD (192 atoms): 142 s on 16 vCPUs (Intel Xeon).", "r²SCAN runs of the wide cell without a guest, in the DFT code (192 atoms): 191 s on 16 vCPUs (Intel Xeon 6975P-C).", "r²SCAN runs of the wide cell without a guest, in the DFT code (192 atoms): 38 s on one H100.", "r²SCAN relaxation and single point of a guest at one site, in the DFT code, 3 runs (193 atoms): 3,907 to 5,739 s each on 32 vCPUs (AMD EPYC, Intel Xeon).", "r²SCAN relaxation and single point of a guest at one site, in the DFT code, 2 runs (193 atoms): 202 to 230 s each on one H100.", "PBEsol search for the perfect crystal's volume, in the DFT code (1 atoms): 5 s on 8 vCPUs (AMD EPYC).", "PBEsol single points on r²SCAN's structures, in the DFT code (193 atoms): 48 s on one H100.", "PBEsol single points on r²SCAN's structures, in the DFT code (193 atoms): 1,783 s on 16 vCPUs (AMD EPYC 9755).", "RPBE search for the perfect crystal's volume, in the DFT code (1 atoms): 5 s on 8 vCPUs (AMD EPYC).", "RPBE single points on r²SCAN's structures, in the DFT code, 2 runs (193 atoms): 39 to 51 s each on one H100."]}